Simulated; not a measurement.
{"formula": "BaPdGa3", "space_group": "I4mm", "property": "plasma frequency and Fermi velocity", "method": {"name": "r²SCAN", "program": "The DFT code and BoltzTraP2 26.3.1", "known_error": "In our tests on 28 metals, its plasma frequencies missed the measured ones by 13% in the median and were mostly too high, most of all in the magnets Fe and FeSn, at 1.7 and 2.6 times the measured."}, "notes": ["BoltzTraP2 interpolated the bands from 180 irreducible k-points. The sums over the Fermi surface are at 300 K, without spin–orbit coupling. The plasma frequency is Drude's, unscreened. All electrons are taken to have one mean free path λ, which isn't calculated. Correlations that make electrons heavier are left out."], "caution": "The crystal's structure or ground state is in some doubt; see the notes after the results.", "structure": {"cell": {"a": 4.491, "c": 10.877}, "sites": [["Ba", "2a", 0, 0, 0], ["Pd", "2a", 0, 0, 0.3665], ["Ga", "2a", 0, 0, 0.61], ["Ga", "4b", 0, 0.5, 0.2505]], "relaxed_in": "r²SCAN", "starting_structure": "a guess, made by putting other elements into a known structure and scaling its cell"}, "values": {"plasma_frequency_eV": 5.26, "rms_fermi_velocity_1e5_m_per_s": 7.39, "resistivity_times_mean_free_path_1e-16_ohm_m2": 13.5, "lowest_plasma_frequency_eV": 4.3, "highest_plasma_frequency_eV": 5.67, "resistivity_times_mean_free_path_along_best_axis_1e-16_ohm_m2": 11.4, "resistivity_times_mean_free_path_along_worst_axis_1e-16_ohm_m2": 21.6}, "ground_state": {"method": "r²SCAN", "program": "dft", "energy_above_hull_meV_per_atom": 24, "magnetic_order": "none"}, "notes_on_the_results": {"notes": ["The plasma frequency is 5.67 eV in the ab plane and 4.30 along c, with a root mean square of 5.26. On their own k-mesh, these sums have 0.42 states per eV and atom at the Fermi level.", "The resistivity times λ is 11.4 × 10⁻¹⁶ Ω m² in the ab plane and 21.6 along c, with a harmonic mean of 13.5.", "The remaining notes are on the crystal's structure and ground state.", "Another structure of this formula, one built by analogy with a form of SrPdGa₃, in space group Cmcm, lies 18 meV per atom below the crystal."]}, "run_times": {"this_property": ["r²SCAN single point with band energies, 3 runs (5 atoms, 400 k-points): from 20 s (bands at 89 k-points) to 75 s (bands at 320 k-points) on 4 vCPUs (Intel Xeon), summing to 2.1 min.", "BoltzTraP2, band interpolation and Boltzmann transport, 2 runs (5 atoms, 3 bands): 9 s (89 irreducible k-points) and 9 s (180 irreducible k-points) on 4 vCPUs (AMD EPYC).", "Together these used 9.5 vCPU-minutes."]}}